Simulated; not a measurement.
{"series": "Wet etching by OH⁻, with 3 further water molecules: Si–GeH₃, with GeH₃ or OSiH₃ on the centre", "what_changes": "the number of OSiH₃ groups on the centre", "about": "These values are gathered from the members' own records, and the series may have further members that aren't given here. A pair of members is compared in the methods that have both. The methods disagree on it if two put it in opposite orders, each by more than any stated margin, and it's otherwise too close to tell if one is within that margin. Signs are counted likewise. A percentage is null where the mean size is within the margin. Agreement between methods doesn't show that they're right.", "quantities": [{"quantity": "the free-energy barrier at 25 °C, in kJ/mol, as the largest rise from the separate reactants, their complex or an intermediate", "methods_and_checks": ["Each cluster is a free molecule, whose name gives the bond that breaks after a dash, or as atoms 1 and 2 of its SMILES, and one step's rate isn't a film's etch rate. The functionals' values are def2-TZVPD single points by PySCF 2.15.1, in SMD water unless another continuum is named, on B3LYP-D4's structures, which a learned potential proposed, and with B3LYP-D4's vibrations. Any CCSD(T) is Psi4 1.11's DLPNO, with MP2's correction to the basis limit and ωB97M-V's solvation. The separate reactants are the cluster alone, and the etchant with its waters, each at 1 mol/L but for water, which is pure. Every method's barrier is along the path whose top is the lowest found by ωB97M-V, though it may start from a minimum beside that path, and every method's highest free energy is on that same path, which needn't be the lowest by the other methods. These calculations missed their check against measurements. ωB97M-V's barriers are 13 kJ/mol (17%) off on average for molecules in water, and order 49 of 53 clearly different pairs rightly, but its differences are about as far off as the measured ones are large. Against films' etch rates it's 27 kJ/mol (30%) off for Si, Ge and their compounds, and 44 (54%) too low for metals' oxides. It orders only 24 of 35 clear pairs of films rightly, and wrongly makes nitride faster than silica in dilute HF, and Ge slower than Si in H₂O₂.", "Water's own path also runs in such a bath, so a barrier above water's doesn't mean that this etchant slows the step."], "members": [{"member": "Si(GeH₃)₃–GeH₃", "note": "Associative.", "ωB97M-V": 55.5, "PBE0-D3(BJ)": 68.4, "r²SCAN-D4": 63.7, "LC-ωPBE-D3(BJ)": 74.1, "ωB97M-V in C-PCM": 58.2}, {"member": "Si(OSiH₃)(GeH₃)₂–GeH₃", "note": "Associative. Its record lists a doubt.", "ωB97M-V": 34.5, "PBE0-D3(BJ)": 38.6, "r²SCAN-D4": 34.0, "LC-ωPBE-D3(BJ)": 38.4, "ωB97M-V in C-PCM": 44.8}, {"member": "Si(OSiH₃)₂(GeH₃)–GeH₃", "note": "Associative.", "ωB97M-V": 36.3, "PBE0-D3(BJ)": 41.7, "r²SCAN-D4": 32.9, "LC-ωPBE-D3(BJ)": 42.3, "ωB97M-V in C-PCM": 48.5}, {"member": "Si(OSiH₃)₃–GeH₃", "note": "Associative.", "ωB97M-V": 43.9, "PBE0-D3(BJ)": 51.3, "r²SCAN-D4": 41.9, "LC-ωPBE-D3(BJ)": 52.0, "ωB97M-V in C-PCM": 44.2}], "agreement": {"margin": 4.0, "all methods": {"on_each_member's_sign": {"agree": 4, "disagree": 0}, "on_each_pair's_order": {"agree": 3, "disagree": 1, "too_close_to_tell": 2}}, "PBE0-D3(BJ) against ωB97M-V": {"on_each_member's_sign": {"agree": 4, "disagree": 0}, "on_each_pair's_order": {"agree": 5, "disagree": 0, "too_close_to_tell": 1}, "mean_difference": 7.45, "mean_absolute_difference_as_percent_of_the_mean_size": 17.5, "mean_absolute_difference_in_changes_between_members_as_percent_of_their_mean_size": 40.2}, "r²SCAN-D4 against ωB97M-V": {"on_each_member's_sign": {"agree": 4, "disagree": 0}, "on_each_pair's_order": {"agree": 5, "disagree": 0, "too_close_to_tell": 1}, "mean_difference": 0.575, "mean_absolute_difference_as_percent_of_the_mean_size": 8.3, "mean_absolute_difference_in_changes_between_members_as_percent_of_their_mean_size": 51.4}, "LC-ωPBE-D3(BJ) against ωB97M-V": {"on_each_member's_sign": {"agree": 4, "disagree": 0}, "on_each_pair's_order": {"agree": 5, "disagree": 0, "too_close_to_tell": 1}, "mean_difference": 9.15, "mean_absolute_difference_as_percent_of_the_mean_size": 21.5, "mean_absolute_difference_in_changes_between_members_as_percent_of_their_mean_size": 65.4}, "ωB97M-V in C-PCM against ωB97M-V": {"on_each_member's_sign": {"agree": 4, "disagree": 0}, "on_each_pair's_order": {"agree": 3, "disagree": 1, "too_close_to_tell": 2}, "mean_difference": 6.38, "mean_absolute_difference_as_percent_of_the_mean_size": 15.0, "mean_absolute_difference_in_changes_between_members_as_percent_of_their_mean_size": 61.3}}}, {"quantity": "the path's highest free energy above the separate reactants at 25 °C, in kJ/mol", "methods_and_checks": ["Each cluster is a free molecule, whose name gives the bond that breaks after a dash, or as atoms 1 and 2 of its SMILES, and one step's rate isn't a film's etch rate. The functionals' values are def2-TZVPD single points by PySCF 2.15.1, in SMD water unless another continuum is named, on B3LYP-D4's structures, which a learned potential proposed, and with B3LYP-D4's vibrations. Any CCSD(T) is Psi4 1.11's DLPNO, with MP2's correction to the basis limit and ωB97M-V's solvation. The separate reactants are the cluster alone, and the etchant with its waters, each at 1 mol/L but for water, which is pure. Every method's barrier is along the path whose top is the lowest found by ωB97M-V, though it may start from a minimum beside that path, and every method's highest free energy is on that same path, which needn't be the lowest by the other methods. These calculations missed their check against measurements. ωB97M-V's barriers are 13 kJ/mol (17%) off on average for molecules in water, and order 49 of 53 clearly different pairs rightly, but its differences are about as far off as the measured ones are large. Against films' etch rates it's 27 kJ/mol (30%) off for Si, Ge and their compounds, and 44 (54%) too low for metals' oxides. It orders only 24 of 35 clear pairs of films rightly, and wrongly makes nitride faster than silica in dilute HF, and Ge slower than Si in H₂O₂.", "Water's own path also runs in such a bath, so a barrier above water's doesn't mean that this etchant slows the step."], "members": [{"member": "Si(GeH₃)₃–GeH₃", "ωB97M-V": 55.5, "PBE0-D3(BJ)": 68.4, "r²SCAN-D4": 63.7, "LC-ωPBE-D3(BJ)": 74.1, "ωB97M-V in C-PCM": 58.2}, {"member": "Si(OSiH₃)(GeH₃)₂–GeH₃", "ωB97M-V": 34.5, "PBE0-D3(BJ)": 38.6, "r²SCAN-D4": 34.0, "LC-ωPBE-D3(BJ)": 38.4, "ωB97M-V in C-PCM": 44.8}, {"member": "Si(OSiH₃)₂(GeH₃)–GeH₃", "ωB97M-V": 36.3, "PBE0-D3(BJ)": 41.7, "r²SCAN-D4": 32.9, "LC-ωPBE-D3(BJ)": 42.3, "ωB97M-V in C-PCM": 48.5}, {"member": "Si(OSiH₃)₃–GeH₃", "ωB97M-V": 43.9, "PBE0-D3(BJ)": 51.3, "r²SCAN-D4": 41.9, "LC-ωPBE-D3(BJ)": 52.0, "ωB97M-V in C-PCM": 44.2}], "agreement": {"margin": 4.0, "all methods": {"on_each_member's_sign": {"agree": 4, "disagree": 0}, "on_each_pair's_order": {"agree": 3, "disagree": 1, "too_close_to_tell": 2}}, "PBE0-D3(BJ) against ωB97M-V": {"on_each_member's_sign": {"agree": 4, "disagree": 0}, "on_each_pair's_order": {"agree": 5, "disagree": 0, "too_close_to_tell": 1}, "mean_difference": 7.45, "mean_absolute_difference_as_percent_of_the_mean_size": 17.5, "mean_absolute_difference_in_changes_between_members_as_percent_of_their_mean_size": 40.2}, "r²SCAN-D4 against ωB97M-V": {"on_each_member's_sign": {"agree": 4, "disagree": 0}, "on_each_pair's_order": {"agree": 5, "disagree": 0, "too_close_to_tell": 1}, "mean_difference": 0.575, "mean_absolute_difference_as_percent_of_the_mean_size": 8.3, "mean_absolute_difference_in_changes_between_members_as_percent_of_their_mean_size": 51.4}, "LC-ωPBE-D3(BJ) against ωB97M-V": {"on_each_member's_sign": {"agree": 4, "disagree": 0}, "on_each_pair's_order": {"agree": 5, "disagree": 0, "too_close_to_tell": 1}, "mean_difference": 9.15, "mean_absolute_difference_as_percent_of_the_mean_size": 21.5, "mean_absolute_difference_in_changes_between_members_as_percent_of_their_mean_size": 65.4}, "ωB97M-V in C-PCM against ωB97M-V": {"on_each_member's_sign": {"agree": 4, "disagree": 0}, "on_each_pair's_order": {"agree": 3, "disagree": 1, "too_close_to_tell": 2}, "mean_difference": 6.38, "mean_absolute_difference_as_percent_of_the_mean_size": 15.0, "mean_absolute_difference_in_changes_between_members_as_percent_of_their_mean_size": 61.3}}}]}